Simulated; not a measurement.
{"material": "I-42d CdSnAs₂(101) on P-4m2 InGaSb₂(100) [zincblende (110)]", "family": "junctions of semiconductors and insulators", "design": {"substrate": "InGaSb2", "film": "CdSnAs2", "fit": 1}, "method": "One abrupt interface between two stoichiometric slabs in vacuum, at 0 K, with the film strained to the substrate. Indices are on the axes of each space group's standard setting. Each crystal was relaxed beforehand in r²SCAN+rVV10 in VASP. The learned potential PET-MAD ranked its faces and endings, and with D3 chose the arrangement, and but for magnetic metals and some other magnets set the film's thinning and inner displacements and each slab's far face, which DFT holds as they are. r²SCAN+rVV10 in our DFT code (PAW, 480 eV, dipole correction) relaxed up to 6 Å on each side of the interface, and the same atoms of each slab alone, for up to three pairs of endings. The values are those of the pair with the highest work of separation less the cost of its two cuts, which is the potential's less what the bare slabs gain in DFT. Band edges are those of the unstrained bulk crystals in HSE06, plus any spin–orbit shift from r²SCAN in VASP, lined up by the atoms' potentials in each slab's middle, and followed to the interface along any field there.", "check_against_measurements": {"summary": "The valence offsets were compared with published measurements on 103 pairs, whatever face was measured, and the conduction offsets on 40, many of them derived from measured gaps. They were 0.91 and 0.93 eV off (root mean square). Half of the valence offsets were within 0.38 eV, but 19 missed by over 1 eV, and the worst by 3.9 eV. Sorted afterwards, those with a face that is said to be made neutral by a partly filled plane, or with a warning of a field, did no better than predicting no change, and those with a gap of over 6 eV were about 1.2 eV off. The work and the dipole are unchecked. About a fifth of the library was added after this comparison: most of its magnets, ordered alloys and semimetals, every crystal of over 24 atoms, and those with Pr, Nd or a noble gas.", "properties": {"valence offset": {"bar": "missed, with a mean error in a change of 0.92 eV, against a bar of 0.35 and 1.76 for predicting no change", "least_change_taken_as_resolved": "0.95 eV"}, "conduction offset": {"bar": "missed, with a mean error in a change of 0.70 eV, against a bar of 0.35 and 1.42 for predicting no change", "least_change_taken_as_resolved": "0.95 eV"}}}, "known_limit": "Our DFT code often warns that a k-mesh, which is shifted off Γ, lacks the crystal's symmetry. For 107 bulk crystals with that warning, the HSE06 gaps were within 0.1 eV of VASP's. Its effect on the slabs is untested.", "warnings": ["Under this face, InGaSb₂'s ordered cell has planes with unlike shares of In and Ga, where a random alloy's are alike. So its bare levels and the values belong to this ordering and ending, and needn't be the alloy's.", "InGaSb₂ is a small ordered cell, which stands for a crystal whose mixed atoms are usually disordered. Its gap and band edges may differ from a random one's by a few tenths of an eV.", "Nothing tests how far the two crystals would react in time, or whether this interface could be grown. Other faces, endings or oxygen contents can give very different values."], "caution": "Some of these results are doubtful; see the notes after them.", "substrate": {"formula": "InGaSb2", "space_group": "P-4m2", "lattice_lengths_A": [4.445, 4.445, 6.388], "face": "(100)", "cells_in_the_ending": 1, "outer_planes_before_relaxing": "InSb, GaSb at 2.2 Å", "on_the_relaxed_bare_face": "each element's outermost atom lies at a depth of 0.0 Å for Sb, 0.7 Å for In and 2.4 Å for Ga", "hse06_gap_eV": 0.11, "r2scan_rvv10_gap_without_spin_orbit_coupling_eV": 0.06, "spin_orbit_coupling_included": true, "bare_ionisation_energy_eV": 4.44, "bare_electron_affinity_eV": 4.33}, "film": {"formula": "CdSnAs2", "space_group": "I-42d", "lattice_lengths_A": [6.121, 6.121, 11.989], "face": "(101)", "cells_in_the_ending": 2, "outer_planes_before_relaxing": "Cd, As at 0.7 Å, Cd at 1.4 Å, As₂ at 2.1 Å", "on_the_relaxed_bare_face": "each element's outermost atom lies at a depth of 0.0 Å for As, 0.6 Å for Cd and 2.2 Å for Sn", "note": "The lattice lengths are the unstrained crystal's, and the bare levels the strained film's.", "hse06_gap_eV": 0.19, "r2scan_rvv10_gap_without_spin_orbit_coupling_eV": 0.05, "spin_orbit_coupling_included": true, "bare_ionisation_energy_eV": 5.01, "bare_electron_affinity_eV": 4.82}, "fit": "2 cells of CdSnAs₂(101) on 3 of InGaSb₂(100), with [010] along [001], in 85.2 Å² and 140 atoms; the film is strained by +4.4% and −0.9% in the plane and −1.8% along its normal", "values": {"valence_offset_eV": -0.57, "conduction_offset_eV": -0.49, "work_of_separation_J_per_m2": 0.69, "shortest_distance_across_A": 2.58, "interface_dipole_eV": -0.0, "alignment": "a broken gap (type III), with the lower conduction edge in CdSnAs₂ and the higher valence edge in InGaSb₂"}, "standard_errors": {"valence_offset_eV": 0.2, "conduction_offset_eV": 0.2, "interface_dipole_eV": 0.2}, "definitions": {"valence_offset_eV": "The film's valence edge less the substrate's.", "conduction_offset_eV": "The film's conduction edge less the substrate's.", "work_of_separation_J_per_m2": "The energy to part the interface into two relaxed slabs, with the film still strained.", "shortest_distance_across_A": "The shortest distance between an atom of the substrate and one of the film.", "interface_dipole_eV": "How far joining raises the film's levels against the substrate's, from where a common vacuum level puts them.", "standard_errors": "Rough allowances for tied endings, a field in a slab, charge in r²SCAN's bands or a semimetal's gap on the k-mesh. They aren't statistical, and leave out the method's own error."}, "search": ["the learned potential PET-MAD, with D3's dispersion, relaxed 32 placings of 2 pairs of endings, and has a work of separation of 0.72 J/m² for this one", "InGaSb₂ ends, before relaxing and in one cell of its face, in InSb, GaSb at 2.2 Å", "CdSnAs₂(101) is made neutral by a partly filled outer plane, and ends, before relaxing and in 2 cells of its face, in Cd, As at 0.7 Å, Cd at 1.4 Å, As₂ at 2.1 Å", "InGaSb₂'s indices are on its ordered cell's axes, and its (100) is the (110) face of its parent zincblende"], "other_endings": ["in the same DFT with InGaSb₂ ending in GaSb, InSb at 2.2 Å, which ranks 0.08 J/m² behind: valence offset −0.12 eV, conduction offset −0.04 eV, dipole +0.30 eV and work of separation 0.61 J/m², with a bare ionisation energy of 4.59 eV for InGaSb₂ and As–Ga nearest across (its joined cell's furthest atom, of Cd, moved 1.08 Å; less sure, for a rearranged bare slab)"], "bonding": "shortest distance across 2.58 Å (As–In, the film's atom first); contacts within 1.17 times their covalent radii and 0.7 Å of both atoms' shortest: As–In 4.7 per nm² at 2.58–2.91 Å, Cd–Sb 2.3 per nm² at 2.77–2.80 Å, Sn–Sb 1.2 per nm² at 2.95 Å", "structure": {"cell_A": [[0.0, 6.388, 0.0], [-13.334, 0.0, 0.0], [0.0, 0.0, 61.44]], "symbols": "Ga Sb In Sb Ga Sb In Sb Ga Sb In Sb Ga Sb In Sb Ga Sb In Sb Ga Sb In Sb Ga Sb In Sb Ga Sb In Sb Ga Sb In Sb Ga Sb In Sb Ga Sb In Sb Ga Sb In Sb Ga Sb In Sb Ga Sb In Sb Ga Sb In Sb Cd As Cd As As Sn Sn As As Sn Sn As As Cd Cd As As Cd Cd As As Sn Sn As As Sn Sn As As Cd Cd As As Cd Cd As As Sn Sn As As Sn Sn As As Cd Cd As As Cd Cd As As Sn Sn As As Sn Sn As As Cd Cd As As Cd Cd As As Sn Sn As As Sn Sn As As Cd As Cd", "substrate_atoms": 60, "positions_from_the_learned_potential_A": [[-6.67, 2.76, 7.42], [-8.89, 1.56, 6.56], [-8.89, 0.08, 8.99], [-6.67, 4.74, 9.15], [-6.67, 3.19, 11.32], [-8.89, 1.71, 11.32], [-8.89, 0.0, 13.54], [-6.67, 4.68, 13.54], [-6.67, 3.19, 15.76], [-8.89, 1.71, 15.76], [-8.89, 0.0, 17.98], [-6.67, 4.68, 17.98], [-6.67, 3.19, 20.21], [-8.89, 1.71, 20.21], [-8.85, 6.33, 22.38], [-6.57, 4.7, 22.34], [-6.52, 3.09, 24.47], [-8.9, 1.85, 24.42], [-8.89, 6.24, 26.35], [-6.34, 5.2, 26.04], [-2.23, 2.76, 7.42], [-4.45, 1.56, 6.56], [-4.44, 0.08, 8.99], [-2.22, 4.74, 9.15], [-2.22, 3.19, 11.32], [-4.44, 1.71, 11.32], [-4.44, 0.0, 13.54], [-2.22, 4.68, 13.54], [-2.22, 3.19, 15.76], [-4.44, 1.71, 15.76], [-4.44, 0.0, 17.98], [-2.22, 4.68, 17.98], [-2.22, 3.19, 20.21], [-4.44, 1.71, 20.21], [-4.39, 0.12, 22.59], [-2.25, 4.67, 22.5], [-2.29, 3.23, 24.8], [-4.38, 1.6, 25.07], [-4.34, 6.37, 27.93], [-2.12, 4.65, 27.25], [-11.11, 2.76, 7.42], [-0.0, 1.56, 6.56], [-13.33, 0.08, 8.99], [-11.11, 4.74, 9.15], [-11.11, 3.19, 11.32], [0.0, 1.71, 11.32], [0.0, 0.0, 13.54], [-11.11, 4.68, 13.54], [-11.11, 3.19, 15.76], [0.0, 1.71, 15.76], [0.0, 0.0, 17.98], [-11.11, 4.68, 17.98], [-11.11, 3.19, 20.21], [0.0, 1.71, 20.21], [-0.08, 0.06, 22.49], [-11.17, 4.75, 22.33], [-11.19, 3.22, 24.46], [-0.05, 1.73, 24.76], [-13.23, 0.04, 27.04], [-11.11, 4.65, 26.63], [-3.93, 6.17, 54.32], [-2.4, 4.25, 54.88], [-0.65, 5.71, 53.55], [-11.67, 4.43, 53.47], [-5.4, 1.61, 53.34], [-9.93, 5.87, 52.22], [-3.24, 3.05, 52.73], [-1.21, 1.45, 52.06], [-7.7, 4.62, 52.33], [-12.49, 2.95, 51.44], [-5.84, 6.25, 51.39], [-10.4, 1.5, 50.68], [-3.83, 4.64, 50.7], [-8.32, 3.15, 50.14], [-1.79, 6.2, 50.04], [-13.11, 4.55, 49.42], [-6.46, 1.4, 49.37], [-11.13, 6.21, 48.73], [-4.46, 3.01, 48.73], [-9.1, 4.63, 48.04], [-2.43, 1.44, 48.04], [-7.09, 6.2, 47.39], [-0.42, 3.01, 47.39], [-11.73, 1.46, 46.73], [-5.06, 4.66, 46.73], [-9.72, 3.02, 46.05], [-3.06, 6.21, 46.05], [-7.72, 1.42, 45.4], [-1.05, 4.61, 45.4], [-5.71, 3.03, 44.72], [-12.38, 6.23, 44.72], [-10.39, 4.58, 44.05], [-3.72, 1.39, 44.05], [-8.37, 6.21, 43.38], [-1.71, 3.01, 43.38], [-6.34, 4.63, 42.69], [-13.01, 1.44, 42.69], [-4.33, 6.2, 42.03], [-11.0, 3.01, 42.03], [-8.97, 1.46, 41.37], [-2.3, 4.66, 41.37], [-6.97, 3.02, 40.7], [-0.3, 6.21, 40.7], [-4.96, 1.42, 40.05], [-11.63, 4.61, 40.05], [-2.96, 3.03, 39.36], [-9.62, 6.23, 39.36], [-7.63, 4.58, 38.69], [-0.96, 1.39, 38.69], [-5.62, 6.21, 38.03], [-12.28, 3.01, 38.03], [-3.59, 4.63, 37.33], [-10.25, 1.44, 37.33], [-1.57, 6.2, 36.68], [-8.24, 3.01, 36.68], [-6.21, 1.46, 36.02], [-12.88, 4.66, 36.02], [-4.21, 3.02, 35.34], [-10.88, 6.21, 35.34], [-2.21, 1.42, 34.69], [-8.87, 4.61, 34.69], [-0.2, 3.03, 34.01], [-6.87, 6.23, 34.01], [-4.79, 4.63, 33.37], [-11.59, 1.37, 33.32], [-2.85, 6.3, 32.53], [-9.64, 3.04, 32.74], [-0.91, 4.58, 31.86], [-7.5, 1.59, 32.21], [-12.26, 6.22, 31.29], [-5.42, 3.0, 31.43], [-3.56, 1.44, 30.3], [-10.16, 4.74, 30.79], [-1.56, 3.13, 29.71], [-8.07, 6.28, 30.33], [-12.84, 1.49, 29.26], [-5.96, 4.85, 29.66], [-10.75, 3.05, 28.86], [-8.73, 1.43, 28.39], [-7.08, 3.27, 27.89]], "relaxed_positions_A": [[-6.67, 2.76, 7.42], [-8.89, 1.56, 6.56], [-8.89, 0.08, 8.99], [-6.67, 4.74, 9.15], [-6.67, 3.19, 11.32], [-8.89, 1.71, 11.32], [-8.89, 0.0, 13.54], [-6.67, 4.68, 13.54], [-6.67, 3.19, 15.76], [-8.89, 1.71, 15.76], [-8.89, 0.0, 17.98], [-6.67, 4.68, 17.98], [-6.67, 3.19, 20.21], [-8.89, 1.71, 20.21], [-8.86, 6.33, 22.38], [-6.57, 4.7, 22.39], [-6.54, 3.06, 24.52], [-8.94, 1.84, 24.42], [-8.9, 6.26, 26.36], [-6.29, 5.32, 25.98], [-2.23, 2.76, 7.42], [-4.45, 1.56, 6.56], [-4.44, 0.08, 8.99], [-2.22, 4.74, 9.15], [-2.22, 3.19, 11.32], [-4.44, 1.71, 11.32], [-4.44, 0.0, 13.54], [-2.22, 4.68, 13.54], [-2.22, 3.19, 15.76], [-4.44, 1.71, 15.76], [-4.44, 0.0, 17.98], [-2.22, 4.68, 17.98], [-2.22, 3.19, 20.21], [-4.44, 1.71, 20.21], [-4.38, 0.12, 22.58], [-2.25, 4.67, 22.5], [-2.29, 3.26, 24.82], [-4.36, 1.61, 25.05], [-4.38, 6.38, 27.95], [-2.13, 4.67, 27.29], [-11.11, 2.76, 7.42], [-0.0, 1.56, 6.56], [-13.33, 0.08, 8.99], [-11.11, 4.74, 9.15], [-11.11, 3.19, 11.32], [0.0, 1.71, 11.32], [0.0, 0.0, 13.54], [-11.11, 4.68, 13.54], [-11.11, 3.19, 15.76], [0.0, 1.71, 15.76], [0.0, 0.0, 17.98], [-11.11, 4.68, 17.98], [-11.11, 3.19, 20.21], [0.0, 1.71, 20.21], [-0.09, 0.06, 22.49], [-11.18, 4.76, 22.33], [-11.22, 3.23, 24.46], [-0.07, 1.73, 24.78], [-13.23, 0.03, 27.05], [-11.1, 4.64, 26.65], [-3.9, 6.16, 54.35], [-2.37, 4.24, 54.91], [-0.62, 5.7, 53.57], [-11.64, 4.42, 53.5], [-5.36, 1.6, 53.37], [-9.9, 5.86, 52.24], [-3.21, 3.04, 52.76], [-1.17, 1.44, 52.09], [-7.67, 4.61, 52.35], [-12.46, 2.94, 51.46], [-5.81, 6.24, 51.42], [-10.37, 1.49, 50.71], [-3.8, 4.63, 50.72], [-8.29, 3.14, 50.17], [-1.76, 6.2, 50.06], [-13.08, 4.54, 49.44], [-6.43, 1.39, 49.4], [-11.1, 6.2, 48.76], [-4.43, 3.0, 48.76], [-9.07, 4.62, 48.06], [-2.4, 1.43, 48.06], [-7.06, 6.2, 47.41], [-0.39, 3.0, 47.41], [-11.7, 1.45, 46.75], [-5.03, 4.65, 46.75], [-9.69, 3.01, 46.08], [-3.02, 6.2, 46.08], [-7.69, 1.41, 45.43], [-1.02, 4.6, 45.43], [-5.68, 3.02, 44.74], [-12.35, 6.22, 44.74], [-10.36, 4.57, 44.07], [-3.69, 1.38, 44.07], [-8.34, 6.2, 43.4], [-1.67, 3.0, 43.4], [-6.31, 4.62, 42.71], [-12.98, 1.43, 42.71], [-4.3, 6.2, 42.06], [-10.97, 3.0, 42.06], [-8.94, 1.45, 41.4], [-2.27, 4.65, 41.4], [-6.93, 3.01, 40.72], [-0.27, 6.2, 40.72], [-4.93, 1.41, 40.07], [-11.6, 4.6, 40.07], [-2.92, 3.02, 39.39], [-9.59, 6.22, 39.39], [-7.6, 4.57, 38.72], [-0.93, 1.38, 38.72], [-5.58, 6.2, 38.05], [-12.25, 3.0, 38.05], [-3.55, 4.62, 37.36], [-10.22, 1.43, 37.36], [-1.54, 6.2, 36.71], [-8.21, 3.0, 36.71], [-6.18, 1.45, 36.04], [-12.85, 4.65, 36.04], [-4.18, 3.01, 35.37], [-10.84, 6.2, 35.37], [-2.18, 1.41, 34.72], [-8.84, 4.6, 34.72], [-0.17, 3.02, 34.03], [-6.83, 6.22, 34.03], [-4.75, 4.6, 33.39], [-11.58, 1.34, 33.34], [-2.83, 6.3, 32.53], [-9.64, 3.04, 32.75], [-0.9, 4.56, 31.87], [-7.48, 1.57, 32.23], [-12.25, 6.2, 31.29], [-5.43, 3.01, 31.44], [-3.57, 1.45, 30.33], [-10.13, 4.75, 30.8], [-1.56, 3.11, 29.72], [-8.04, 6.28, 30.33], [-12.83, 1.48, 29.28], [-6.01, 4.77, 29.61], [-10.73, 3.04, 28.88], [-8.7, 1.44, 28.4], [-7.08, 3.27, 27.72]], "largest_force_eV_per_A": 0.028}, "notes_on_the_results": {"warnings": ["r²SCAN inverts InGaSb₂'s bands, at least with spin–orbit coupling, so its shifts are those of its p and s levels at Γ, which were told apart once beforehand. Its edges are less sure for that.", "CdSnAs₂'s bare levels, and so the dipole, are those of its partly filled plane, and may be far from a real surface's. So may the line-up, where the crystals hardly bond.", "r²SCAN inverts CdSnAs₂'s bands, at least with spin–orbit coupling, so its shifts are those of its p and s levels at Γ, which were told apart once beforehand. Its edges are less sure for that.", "In r²SCAN's narrower gaps the two crystals' bands overlap, so charge that passes between them may make the offsets too small.", "Alone, the slab of CdSnAs₂ has rearranged, moving an atom of Cd by 1.2 Å. Its bare levels are that slab's, and the work is measured against it."]}, "run_times": ["structure search with the learned potential PET-MAD and D3 (140 atoms): 255 s on 16 vCPUs (AMD EPYC).", "r²SCAN+rVV10 potentials and edges of a bulk crystal in our DFT code, 2 runs (4 to 8 atoms): 4 to 7 s each on 16 vCPUs (AMD EPYC).", "HSE06 band edges of a bulk crystal in our DFT code, 2 runs (4 to 8 atoms): 6 to 13 s each on 16 vCPUs (AMD EPYC).", "r²SCAN+rVV10 relaxation of a slab in our DFT code, 5 runs (60 to 140 atoms): 85 to 2,885 s each on 16 vCPUs (AMD EPYC, Intel Xeon).", "r²SCAN+rVV10 single point of a slab in our DFT code, 5 runs (60 to 140 atoms): 53 to 342 s each on 16 vCPUs (AMD EPYC, Intel Xeon)."]}